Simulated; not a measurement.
{"material": "Fm-3m LiBr(110) on C2/m Al₂O₃(100)", "family": "junctions of semiconductors and insulators", "design": {"substrate": "Al2O3 C2/m", "film": "LiBr", "fit": 1}, "method": "One abrupt interface between two stoichiometric slabs in vacuum, at 0 K, with the film strained to the substrate. Indices are on the axes of each space group's standard setting. Each crystal was relaxed beforehand in r²SCAN+rVV10 in VASP. The learned potential PET-MAD ranked its faces and endings, and with D3 chose the arrangement, and but for magnetic metals and some other magnets set the film's thinning and inner displacements and each slab's far face, which DFT holds as they are. r²SCAN+rVV10 in our DFT code (PAW, 480 eV, dipole correction) relaxed up to 6 Å on each side of the interface, and the same atoms of each slab alone, for up to three pairs of endings. The values are those of the pair with the highest work of separation less the cost of its two cuts, which is the potential's less what the bare slabs gain in DFT. Band edges are those of the unstrained bulk crystals in HSE06, plus any spin–orbit shift from r²SCAN in VASP, lined up by the atoms' potentials in each slab's middle, and followed to the interface along any field there.", "check_against_measurements": {"summary": "The valence offsets were compared with published measurements on 103 pairs, whatever face was measured, and the conduction offsets on 40, many of them derived from measured gaps. They were 0.91 and 0.93 eV off (root mean square). Half of the valence offsets were within 0.38 eV, but 19 missed by over 1 eV, and the worst by 3.9 eV. Sorted afterwards, those with a face that is said to be made neutral by a partly filled plane, or with a warning of a field, did no better than predicting no change, and those with a gap of over 6 eV were about 1.2 eV off. The work and the dipole are unchecked. About a fifth of the library was added after this comparison: most of its magnets, ordered alloys and semimetals, every crystal of over 24 atoms, and those with Pr, Nd or a noble gas.", "properties": {"valence offset": {"bar": "missed, with a mean error in a change of 0.92 eV, against a bar of 0.35 and 1.76 for predicting no change", "least_change_taken_as_resolved": "0.95 eV"}, "conduction offset": {"bar": "missed, with a mean error in a change of 0.70 eV, against a bar of 0.35 and 1.42 for predicting no change", "least_change_taken_as_resolved": "0.95 eV"}}}, "known_limit": "Our DFT code often warns that a k-mesh, which is shifted off Γ, lacks the crystal's symmetry. For 107 bulk crystals with that warning, the HSE06 gaps were within 0.1 eV of VASP's. Its effect on the slabs is untested.", "warnings": ["Nothing tests how far the two crystals would react in time, or whether this interface could be grown. Other faces, endings or oxygen contents can give very different values."], "substrate": {"formula": "Al2O3", "space_group": "C2/m", "lattice_lengths_A": [11.754, 2.903, 5.61], "face": "(100)", "cells_in_the_ending": 1, "outer_planes_before_relaxing": "AlO₂, Al at 0.9 Å, O₂ at 2.0 Å", "on_the_relaxed_bare_face": "each element's outermost atom lies at a depth of 0.0 Å for O and 0.3 Å for Al", "hse06_gap_eV": 6.64, "r2scan_rvv10_gap_without_spin_orbit_coupling_eV": 5.57, "spin_orbit_coupling_included": false, "bare_ionisation_energy_eV": 7.94, "bare_electron_affinity_eV": 1.3}, "film": {"formula": "LiBr", "space_group": "Fm-3m", "lattice_lengths_A": [5.442, 5.442, 5.442], "face": "(110)", "cells_in_the_ending": 1, "outer_planes_before_relaxing": "LiBr, LiBr at 1.9 Å", "on_the_relaxed_bare_face": "each element's outermost atom lies at a depth of 0.0 Å for Br and 0.4 Å for Li", "note": "The lattice lengths are the unstrained crystal's, and the bare levels the strained film's.", "hse06_gap_eV": 6.13, "r2scan_rvv10_gap_without_spin_orbit_coupling_eV": 5.91, "spin_orbit_coupling_included": true, "bare_ionisation_energy_eV": 7.34, "bare_electron_affinity_eV": 1.21}, "fit": "3 cells of LiBr(110) on 4 of Al₂O₃(100), with [001] along [001], in 65.1 Å² and 220 atoms; the film is strained by +3.1% and +0.6% in the plane and −0.9% along its normal", "values": {"valence_offset_eV": 1.14, "conduction_offset_eV": 0.63, "work_of_separation_J_per_m2": 0.34, "shortest_distance_across_A": 2.2, "interface_dipole_eV": 0.54, "alignment": "staggered (type II), with the lower conduction edge in Al₂O₃ and the higher valence edge in LiBr"}, "standard_errors": {}, "definitions": {"valence_offset_eV": "The film's valence edge less the substrate's.", "conduction_offset_eV": "The film's conduction edge less the substrate's.", "work_of_separation_J_per_m2": "The energy to part the interface into two relaxed slabs, with the film still strained.", "shortest_distance_across_A": "The shortest distance between an atom of the substrate and one of the film.", "interface_dipole_eV": "How far joining raises the film's levels against the substrate's, from where a common vacuum level puts them."}, "search": ["the learned potential PET-MAD, with D3's dispersion, relaxed 32 placings, and has a work of separation of 0.33 J/m² for this one", "Al₂O₃ ends, before relaxing and in one cell of its face, in AlO₂, Al at 0.9 Å, O₂ at 2.0 Å", "LiBr ends, before relaxing and in one cell of its face, in LiBr, LiBr at 1.9 Å"], "other_endings": [], "bonding": "shortest distance across 2.20 Å (Li–O, the film's atom first); contacts within 1.17 times their covalent radii and 0.7 Å of both atoms' shortest: Li–O 3.1 per nm² at 2.20–2.25 Å, Br–Al 1.5 per nm² at 2.72 Å", "structure": {"cell_A": [[0.0, 5.61, 0.0], [-11.611, 0.0, 0.0], [0.0, 0.0, 53.76]], "symbols": "O O Al Al O O Al Al O O O O Al Al O O Al Al O O O O Al Al O O Al Al O O O O Al Al O O Al Al O O O O Al Al O O Al Al O O O O Al Al O O Al Al O O O O Al Al O O Al Al O O O O Al Al O O Al Al O O O O Al Al O O Al Al O O O O Al Al O O Al Al O O O O Al Al O O Al Al O O O O Al Al O O Al Al O O O O Al Al O O Al Al O O O O Al Al O O Al Al O O O O Al Al O O Al Al O O O O Al Al O O Al Al O O Li Br Li Br Li Br Li Br Li Br Li Br Li Br Li Br Li Br Li Br Li Br Li Br Li Br Li Br Li Br Li Br Li Br Li Br Li Br Li Br Li Br Li Br Li Br Li Br Li Br Li Br Li Br Li Br Li Br Li Br", "substrate_atoms": 160, "positions_from_the_learned_potential_A": [[-7.26, 1.14, 6.61], [-7.26, 4.31, 6.64], [-8.71, 5.53, 6.87], [-7.26, 2.72, 7.45], [-8.71, 2.7, 8.47], [-8.71, 5.56, 8.69], [-7.26, 5.52, 9.66], [-8.71, 2.8, 10.35], [-7.26, 3.97, 10.44], [-7.26, 1.45, 10.55], [-8.71, 2.64, 12.3], [-5.81, 0.11, 12.42], [-7.26, 1.28, 12.47], [-8.71, 4.16, 13.23], [-7.26, 4.11, 14.22], [-7.26, 1.41, 14.32], [-8.71, 1.36, 15.31], [-7.26, 4.23, 16.07], [-8.71, 5.41, 16.12], [-5.81, 2.88, 16.24], [-7.26, 4.06, 18.0], [-7.26, 1.53, 18.13], [-8.71, 2.71, 18.17], [-7.26, 5.59, 18.94], [-8.71, 5.54, 19.92], [-8.71, 2.83, 20.03], [-7.26, 2.78, 21.01], [-8.71, 0.05, 21.78], [-7.26, 1.23, 21.82], [-7.26, 4.31, 21.95], [-8.7, 5.48, 23.69], [-5.8, 2.96, 23.83], [-7.25, 4.14, 23.88], [-8.69, 1.4, 24.6], [-7.26, 1.35, 25.61], [-7.26, 4.27, 25.75], [-5.81, 4.26, 26.76], [-7.25, 1.44, 27.47], [-5.83, 2.68, 27.58], [-5.82, 0.18, 27.69], [-4.35, 1.14, 6.61], [-4.35, 4.31, 6.64], [-5.81, 5.53, 6.87], [-4.35, 2.72, 7.45], [-5.81, 2.7, 8.47], [-5.8, 5.56, 8.69], [-4.35, 5.52, 9.66], [-5.8, 2.8, 10.35], [-4.35, 3.97, 10.44], [-4.35, 1.45, 10.55], [-5.81, 2.64, 12.3], [-2.9, 0.11, 12.42], [-4.35, 1.28, 12.47], [-5.81, 4.16, 13.23], [-4.35, 4.11, 14.22], [-4.35, 1.41, 14.32], [-5.81, 1.36, 15.31], [-4.35, 4.23, 16.07], [-5.81, 5.41, 16.12], [-2.9, 2.88, 16.24], [-4.35, 4.06, 18.0], [-4.35, 1.53, 18.13], [-5.81, 2.71, 18.17], [-4.35, 5.59, 18.94], [-5.81, 5.54, 19.92], [-5.81, 2.83, 20.03], [-4.35, 2.78, 21.01], [-5.81, 0.05, 21.78], [-4.35, 1.23, 21.82], [-4.35, 4.31, 21.95], [-5.8, 5.49, 23.71], [-2.9, 2.96, 23.83], [-4.35, 4.14, 23.89], [-5.8, 1.41, 24.65], [-4.35, 1.38, 25.64], [-4.35, 4.28, 25.77], [-2.89, 4.26, 26.76], [-4.35, 1.46, 27.52], [-2.86, 2.68, 27.57], [-2.88, 0.18, 27.69], [-1.45, 1.14, 6.61], [-1.45, 4.31, 6.64], [-2.9, 5.53, 6.87], [-1.45, 2.72, 7.45], [-2.9, 2.7, 8.47], [-2.9, 5.56, 8.69], [-1.45, 5.52, 9.66], [-2.9, 2.8, 10.35], [-1.45, 3.97, 10.44], [-1.45, 1.45, 10.55], [-2.9, 2.64, 12.3], [-0.0, 0.11, 12.42], [-1.45, 1.28, 12.47], [-2.9, 4.16, 13.23], [-1.45, 4.11, 14.22], [-1.45, 1.41, 14.32], [-2.9, 1.36, 15.31], [-1.45, 4.23, 16.07], [-2.9, 5.41, 16.12], [-0.0, 2.88, 16.24], [-1.45, 4.06, 18.0], [-1.45, 1.53, 18.13], [-2.9, 2.71, 18.17], [-1.45, 5.59, 18.94], [-2.9, 5.54, 19.92], [-2.9, 2.83, 20.03], [-1.45, 2.78, 21.01], [-2.9, 0.05, 21.78], [-1.45, 1.23, 21.82], [-1.45, 4.31, 21.95], [-2.91, 5.49, 23.71], [-0.0, 2.97, 23.81], [-1.46, 4.14, 23.87], [-2.91, 1.41, 24.64], [-1.44, 1.35, 25.59], [-1.45, 4.27, 25.74], [-11.6, 4.2, 26.71], [-1.45, 1.43, 27.44], [-11.57, 2.61, 27.46], [-11.6, 0.09, 27.71], [-10.16, 1.14, 6.61], [-10.16, 4.31, 6.64], [-11.61, 5.53, 6.87], [-10.16, 2.72, 7.45], [-11.61, 2.7, 8.47], [-11.61, 5.56, 8.69], [-10.16, 5.52, 9.66], [-11.61, 2.8, 10.35], [-10.16, 3.97, 10.44], [-10.16, 1.45, 10.55], [-11.61, 2.64, 12.3], [-8.71, 0.11, 12.42], [-10.16, 1.28, 12.47], [0.0, 4.16, 13.23], [-10.16, 4.11, 14.22], [-10.16, 1.41, 14.32], [0.0, 1.36, 15.31], [-10.16, 4.23, 16.07], [0.0, 5.41, 16.12], [-8.71, 2.88, 16.24], [-10.16, 4.06, 18.0], [-10.16, 1.53, 18.13], [0.0, 2.71, 18.17], [-10.16, 5.59, 18.94], [0.0, 5.54, 19.92], [0.0, 2.83, 20.03], [-10.16, 2.78, 21.01], [0.0, 0.05, 21.78], [-10.16, 1.23, 21.82], [-10.16, 4.31, 21.95], [-0.01, 5.48, 23.69], [-8.7, 2.97, 23.82], [-10.16, 4.14, 23.86], [-0.01, 1.41, 24.59], [-10.16, 1.32, 25.54], [-10.16, 4.27, 25.72], [-8.72, 4.2, 26.71], [-10.16, 1.38, 27.35], [-8.76, 2.61, 27.48], [-8.73, 0.09, 27.72], [-2.35, 1.91, 46.79], [-2.35, 4.7, 47.15], [-0.41, 4.71, 45.4], [-0.42, 1.9, 45.19], [-2.35, 1.91, 43.24], [-2.36, 4.7, 43.32], [-0.42, 4.7, 41.43], [-0.42, 1.9, 41.43], [-2.36, 1.9, 39.52], [-2.36, 4.7, 39.52], [-0.42, 4.7, 37.62], [-0.42, 1.9, 37.62], [-2.36, 1.9, 35.71], [-2.36, 4.7, 35.71], [-0.42, 4.71, 33.82], [-0.39, 1.9, 33.85], [-2.38, 1.88, 32.01], [-2.34, 4.68, 31.92], [-0.37, 5.08, 29.86], [-0.61, 1.93, 30.23], [-6.22, 1.91, 46.79], [-6.22, 4.7, 47.15], [-4.28, 4.71, 45.4], [-4.29, 1.9, 45.19], [-6.23, 1.91, 43.24], [-6.23, 4.7, 43.32], [-4.29, 4.7, 41.43], [-4.29, 1.9, 41.43], [-6.23, 1.9, 39.52], [-6.23, 4.7, 39.52], [-4.29, 4.7, 37.62], [-4.29, 1.9, 37.62], [-6.23, 1.9, 35.71], [-6.23, 4.7, 35.71], [-4.3, 4.71, 33.84], [-4.29, 1.89, 33.87], [-6.2, 1.88, 32.0], [-6.25, 4.67, 31.93], [-4.3, 4.82, 30.36], [-4.3, 1.79, 30.21], [-10.09, 1.91, 46.79], [-10.09, 4.7, 47.15], [-8.15, 4.71, 45.4], [-8.16, 1.9, 45.19], [-10.1, 1.91, 43.24], [-10.1, 4.7, 43.32], [-8.16, 4.7, 41.43], [-8.16, 1.9, 41.43], [-10.1, 1.9, 39.52], [-10.1, 4.7, 39.52], [-8.16, 4.7, 37.62], [-8.16, 1.9, 37.62], [-10.1, 1.9, 35.71], [-10.1, 4.7, 35.71], [-8.15, 4.72, 33.82], [-8.19, 1.9, 33.84], [-10.09, 1.95, 31.84], [-10.1, 4.72, 31.69], [-8.3, 5.08, 29.81], [-7.95, 1.92, 30.21]], "relaxed_positions_A": [[-7.26, 1.14, 6.61], [-7.26, 4.31, 6.64], [-8.71, 5.53, 6.87], [-7.26, 2.72, 7.45], [-8.71, 2.7, 8.47], [-8.71, 5.56, 8.69], [-7.26, 5.52, 9.66], [-8.71, 2.8, 10.35], [-7.26, 3.97, 10.44], [-7.26, 1.45, 10.55], [-8.71, 2.64, 12.3], [-5.81, 0.11, 12.42], [-7.26, 1.28, 12.47], [-8.71, 4.16, 13.23], [-7.26, 4.11, 14.22], [-7.26, 1.41, 14.32], [-8.71, 1.36, 15.31], [-7.26, 4.23, 16.07], [-8.71, 5.41, 16.12], [-5.81, 2.88, 16.24], [-7.26, 4.06, 18.0], [-7.26, 1.53, 18.13], [-8.71, 2.71, 18.17], [-7.26, 5.59, 18.94], [-8.71, 5.54, 19.92], [-8.71, 2.83, 20.03], [-7.26, 2.78, 21.01], [-8.71, 0.05, 21.78], [-7.26, 1.23, 21.82], [-7.26, 4.31, 21.95], [-8.7, 5.48, 23.69], [-5.8, 2.96, 23.84], [-7.25, 4.14, 23.88], [-8.69, 1.4, 24.6], [-7.26, 1.35, 25.61], [-7.25, 4.26, 25.75], [-5.81, 4.25, 26.77], [-7.25, 1.44, 27.46], [-5.83, 2.68, 27.57], [-5.82, 0.18, 27.69], [-4.35, 1.14, 6.61], [-4.35, 4.31, 6.64], [-5.81, 5.53, 6.87], [-4.35, 2.72, 7.45], [-5.81, 2.7, 8.47], [-5.8, 5.56, 8.69], [-4.35, 5.52, 9.66], [-5.8, 2.8, 10.35], [-4.35, 3.97, 10.44], [-4.35, 1.45, 10.55], [-5.81, 2.64, 12.3], [-2.9, 0.11, 12.42], [-4.35, 1.28, 12.47], [-5.81, 4.16, 13.23], [-4.35, 4.11, 14.22], [-4.35, 1.41, 14.32], [-5.81, 1.36, 15.31], [-4.35, 4.23, 16.07], [-5.81, 5.41, 16.12], [-2.9, 2.88, 16.24], [-4.35, 4.06, 18.0], [-4.35, 1.53, 18.13], [-5.81, 2.71, 18.17], [-4.35, 5.59, 18.94], [-5.81, 5.54, 19.92], [-5.81, 2.83, 20.03], [-4.35, 2.78, 21.01], [-5.81, 0.05, 21.78], [-4.35, 1.23, 21.82], [-4.35, 4.31, 21.95], [-5.8, 5.49, 23.71], [-2.91, 2.96, 23.84], [-4.35, 4.14, 23.89], [-5.8, 1.41, 24.65], [-4.35, 1.38, 25.64], [-4.35, 4.27, 25.77], [-2.9, 4.25, 26.76], [-4.35, 1.45, 27.51], [-2.87, 2.67, 27.57], [-2.88, 0.18, 27.69], [-1.45, 1.14, 6.61], [-1.45, 4.31, 6.64], [-2.9, 5.53, 6.87], [-1.45, 2.72, 7.45], [-2.9, 2.7, 8.47], [-2.9, 5.56, 8.69], [-1.45, 5.52, 9.66], [-2.9, 2.8, 10.35], [-1.45, 3.97, 10.44], [-1.45, 1.45, 10.55], [-2.9, 2.64, 12.3], [0.0, 0.11, 12.42], [-1.45, 1.28, 12.47], [-2.9, 4.16, 13.23], [-1.45, 4.11, 14.22], [-1.45, 1.41, 14.32], [-2.9, 1.36, 15.31], [-1.45, 4.23, 16.07], [-2.9, 5.41, 16.12], [0.0, 2.88, 16.24], [-1.45, 4.06, 18.0], [-1.45, 1.53, 18.13], [-2.9, 2.71, 18.17], [-1.45, 5.59, 18.94], [-2.9, 5.54, 19.92], [-2.9, 2.83, 20.03], [-1.45, 2.78, 21.01], [-2.9, 0.05, 21.78], [-1.45, 1.23, 21.82], [-1.45, 4.31, 21.95], [-2.91, 5.49, 23.71], [-0.0, 2.97, 23.82], [-1.46, 4.14, 23.88], [-2.91, 1.41, 24.65], [-1.44, 1.35, 25.6], [-1.45, 4.26, 25.75], [-11.6, 4.2, 26.72], [-1.45, 1.43, 27.44], [-11.58, 2.61, 27.47], [-11.6, 0.1, 27.72], [-10.16, 1.14, 6.61], [-10.16, 4.31, 6.64], [-11.61, 5.53, 6.87], [-10.16, 2.72, 7.45], [-11.61, 2.7, 8.47], [-11.61, 5.56, 8.69], [-10.16, 5.52, 9.66], [-11.61, 2.8, 10.35], [-10.16, 3.97, 10.44], [-10.16, 1.45, 10.55], [-11.61, 2.64, 12.3], [-8.71, 0.11, 12.42], [-10.16, 1.28, 12.47], [0.0, 4.16, 13.23], [-10.16, 4.11, 14.22], [-10.16, 1.41, 14.32], [0.0, 1.36, 15.31], [-10.16, 4.23, 16.07], [0.0, 5.41, 16.12], [-8.71, 2.88, 16.24], [-10.16, 4.06, 18.0], [-10.16, 1.53, 18.13], [0.0, 2.71, 18.17], [-10.16, 5.59, 18.94], [0.0, 5.54, 19.92], [0.0, 2.83, 20.03], [-10.16, 2.78, 21.01], [0.0, 0.05, 21.78], [-10.16, 1.23, 21.82], [-10.16, 4.31, 21.95], [-0.01, 5.48, 23.69], [-8.7, 2.97, 23.83], [-10.16, 4.14, 23.87], [-0.01, 1.4, 24.6], [-10.16, 1.32, 25.55], [-10.16, 4.26, 25.73], [-8.71, 4.2, 26.72], [-10.16, 1.39, 27.36], [-8.75, 2.61, 27.48], [-8.72, 0.1, 27.72], [-2.35, 1.91, 46.84], [-2.35, 4.7, 47.19], [-0.41, 4.71, 45.45], [-0.42, 1.9, 45.24], [-2.36, 1.91, 43.28], [-2.36, 4.7, 43.36], [-0.42, 4.71, 41.48], [-0.42, 1.9, 41.48], [-2.36, 1.9, 39.57], [-2.36, 4.71, 39.57], [-0.42, 4.71, 37.66], [-0.42, 1.9, 37.66], [-2.36, 1.9, 35.75], [-2.36, 4.71, 35.75], [-0.43, 4.71, 33.84], [-0.4, 1.9, 33.89], [-2.39, 1.88, 32.02], [-2.35, 4.69, 31.94], [-0.36, 5.09, 29.84], [-0.61, 1.94, 30.26], [-6.23, 1.91, 46.84], [-6.22, 4.7, 47.19], [-4.28, 4.71, 45.45], [-4.29, 1.9, 45.24], [-6.23, 1.91, 43.28], [-6.23, 4.7, 43.36], [-4.29, 4.71, 41.48], [-4.29, 1.9, 41.48], [-6.23, 1.9, 39.57], [-6.23, 4.71, 39.57], [-4.29, 4.71, 37.66], [-4.29, 1.9, 37.66], [-6.23, 1.9, 35.75], [-6.23, 4.71, 35.75], [-4.3, 4.71, 33.85], [-4.29, 1.9, 33.9], [-6.2, 1.88, 32.02], [-6.24, 4.68, 31.95], [-4.3, 4.83, 30.34], [-4.31, 1.82, 30.21], [-10.1, 1.91, 46.84], [-10.09, 4.7, 47.19], [-8.15, 4.71, 45.45], [-8.16, 1.9, 45.24], [-10.1, 1.91, 43.28], [-10.1, 4.7, 43.36], [-8.16, 4.71, 41.48], [-8.16, 1.9, 41.48], [-10.1, 1.9, 39.57], [-10.1, 4.71, 39.57], [-8.16, 4.71, 37.66], [-8.16, 1.9, 37.66], [-10.1, 1.9, 35.75], [-10.1, 4.71, 35.75], [-8.16, 4.72, 33.83], [-8.19, 1.9, 33.88], [-10.1, 1.95, 31.86], [-10.1, 4.73, 31.7], [-8.31, 5.1, 29.8], [-7.97, 1.93, 30.24]], "largest_force_eV_per_A": 0.043}, "run_times": ["structure search with the learned potential PET-MAD and D3 (220 atoms): 581 s on 16 vCPUs (AMD EPYC).", "r²SCAN+rVV10 potentials and edges of a bulk crystal in our DFT code, 2 runs (2 to 10 atoms): 5 s each on 16 vCPUs (AMD EPYC, Intel Xeon).", "HSE06 band edges of a bulk crystal in our DFT code, 2 runs (2 to 10 atoms): 5 to 27 s each on 16 vCPUs (AMD EPYC, Intel Xeon).", "r²SCAN+rVV10 relaxation of a slab in our DFT code, 3 runs (60 to 220 atoms): 22 to 422 s each on 16 vCPUs (AMD EPYC, Intel Xeon).", "r²SCAN+rVV10 single point of a slab in our DFT code, 3 runs (60 to 220 atoms): 18 to 203 s each on 16 vCPUs (AMD EPYC, Intel Xeon)."]}